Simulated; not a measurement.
{"series": "Interstitials diffusing along the Σ7 (321)[-111] symmetric tilt boundary of Si (diamond)", "what_changes": "the moving element or its charge", "about": "These values are gathered from the members' own records, and the series may have further members that aren't given here. A pair of members is compared in the methods that have both. The methods disagree on it if two put it in opposite orders, each by more than any stated margin, and it's otherwise too close to tell if one is within that margin. Signs are counted likewise. A percentage is null where the mean size is within the margin. Agreement between methods doesn't show that they're right.", "quantities": [{"quantity": "migration barrier in the easiest direction, in eV", "methods_and_checks": ["r²SCAN forms and saddles in the DFT code, from a learned potential's search, with the other methods as single points on those structures, scaled to their own lattices. They're at 0 K, with one defect in a small periodic cell. Each migration barrier counts from the lowest state in its own cell, so a boundary that binds the mover can have a higher one than the crystal and still carry more. A migration barrier leaves out the cost of forming the defect. A charged cell has no correction for its images. DD-PBE0 is a dielectric-dependent hybrid, whose share of exact exchange, 0.085, is one over r²SCAN's electronic permittivity of the host. Too few measurements could be compared to pass or fail our migration barriers in semiconductors. The mean error of r²SCAN was 1.39 eV for 5 activation energies of guests in polycrystalline Si, two of them of one guest (51% of their size, with 4 of ours too low). A dopant's measured one includes the cost of forming the defect that carries it, which a migration barrier doesn't. Counted instead from the dopant on its site, as we did only afterwards, As's two values are 30 and 33% too low."], "members": [{"member": "H as an interstitial, at charge +1", "r²SCAN": 0.94, "HSE06": 0.98, "DD-PBE0": 0.9, "PBEsol": 0.75}, {"member": "H as an interstitial, at charge -1", "r²SCAN": 0.98, "HSE06": 1.0, "DD-PBE0": 0.92, "PBEsol": 0.77}, {"member": "H as an interstitial, at charge 0", "r²SCAN": 1.0, "HSE06": 1.02, "DD-PBE0": 0.91, "PBEsol": 0.61}, {"member": "B as an interstitial, or on a site beside an interstitial Si atom, at charge +1", "note": "For B as an interstitial, or on a site beside an interstitial Si atom, at the boundary: in r²SCAN, HSE06, DD-PBE0 and PBEsol, its lowest form has an electron or hole that is spread over the host, so the defect's own charge there isn't the cell's, and its energy depends on the cell's size.", "r²SCAN": 2.07, "HSE06": 2.15, "DD-PBE0": 1.99, "PBEsol": 1.79}, {"member": "B as an interstitial, or on a site beside an interstitial Si atom, at charge 0", "r²SCAN": 2.27, "HSE06": 2.28, "DD-PBE0": 2.07, "PBEsol": 1.83}, {"member": "O as an interstitial, at charge 0", "r²SCAN": 3.46, "HSE06": 3.57, "DD-PBE0": 3.26, "PBEsol": 2.82}, {"member": "Al as an interstitial, or on a site beside an interstitial Si atom, at charge +1", "r²SCAN": 0.83, "HSE06": 0.86, "DD-PBE0": 0.72, "PBEsol": 0.46}, {"member": "Ge as an interstitial, or on a site beside an interstitial Si atom, at charge 0", "r²SCAN": 1.93, "HSE06": 2.05, "DD-PBE0": 1.82, "PBEsol": 1.5}, {"member": "As as an interstitial, or on a site beside an interstitial Si atom, at charge 0", "r²SCAN": 2.35, "HSE06": 2.37, "DD-PBE0": 2.12, "PBEsol": 1.77}], "agreement": {"margin": 0.05, "all methods": {"on_each_member's_sign": {"agree": 9, "disagree": 0}, "on_each_pair's_order": {"agree": 30, "disagree": 2, "too_close_to_tell": 4}}, "HSE06 against r²SCAN": {"on_each_member's_sign": {"agree": 9, "disagree": 0}, "on_each_pair's_order": {"agree": 33, "disagree": 0, "too_close_to_tell": 3}, "mean_difference": 0.05, "mean_absolute_difference_as_percent_of_the_mean_size": 2.8, "mean_absolute_difference_in_changes_between_members_as_percent_of_their_mean_size": 4.6}, "DD-PBE0 against r²SCAN": {"on_each_member's_sign": {"agree": 9, "disagree": 0}, "on_each_pair's_order": {"agree": 32, "disagree": 0, "too_close_to_tell": 4}, "mean_difference": -0.124, "mean_absolute_difference_as_percent_of_the_mean_size": 7.1, "mean_absolute_difference_in_changes_between_members_as_percent_of_their_mean_size": 7.8}, "PBEsol against r²SCAN": {"on_each_member's_sign": {"agree": 9, "disagree": 0}, "on_each_pair's_order": {"agree": 30, "disagree": 2, "too_close_to_tell": 4}, "mean_difference": -0.392, "mean_absolute_difference_as_percent_of_the_mean_size": 22.3, "mean_absolute_difference_in_changes_between_members_as_percent_of_their_mean_size": 17.9}}}, {"quantity": "migration barrier in the easiest direction less the perfect crystal's, in eV", "methods_and_checks": ["r²SCAN forms and saddles in the DFT code, from a learned potential's search, with the other methods as single points on those structures, scaled to their own lattices. They're at 0 K, with one defect in a small periodic cell. Each migration barrier counts from the lowest state in its own cell, so a boundary that binds the mover can have a higher one than the crystal and still carry more. A migration barrier leaves out the cost of forming the defect. A charged cell has no correction for its images. DD-PBE0 is a dielectric-dependent hybrid, whose share of exact exchange, 0.085, is one over r²SCAN's electronic permittivity of the host. Too few measurements could be compared to pass or fail our migration barriers in semiconductors. The mean error of r²SCAN was 1.39 eV for 5 activation energies of guests in polycrystalline Si, two of them of one guest (51% of their size, with 4 of ours too low). A dopant's measured one includes the cost of forming the defect that carries it, which a migration barrier doesn't. Counted instead from the dopant on its site, as we did only afterwards, As's two values are 30 and 33% too low."], "members": [{"member": "H as an interstitial, at charge +1", "r²SCAN": 0.46, "HSE06": 0.48, "DD-PBE0": 0.44, "PBEsol": 0.44}, {"member": "H as an interstitial, at charge -1", "r²SCAN": 0.56, "HSE06": 0.54, "DD-PBE0": 0.5, "PBEsol": 0.42}, {"member": "H as an interstitial, at charge 0", "note": "For H as an interstitial, in the perfect crystal: in PBEsol, its lowest form has a filled level above the crystal's conduction edge, so the defect's own charge there may not be the cell's. For H as an interstitial, in the perfect crystal: in r²SCAN and PBEsol, its highest point in any direction has a filled level above the crystal's conduction edge, so the defect's own charge there may not be the cell's.", "r²SCAN": 0.61, "HSE06": 0.62, "DD-PBE0": 0.52, "PBEsol": 0.39}, {"member": "B as an interstitial, or on a site beside an interstitial Si atom, at charge +1", "note": "For B as an interstitial, or on a site beside an interstitial Si atom, at the boundary: in r²SCAN, HSE06, DD-PBE0 and PBEsol, its lowest form has an electron or hole that is spread over the host, so the defect's own charge there isn't the cell's, and its energy depends on the cell's size.", "r²SCAN": 1.33, "HSE06": 1.39, "DD-PBE0": 1.17, "PBEsol": 0.66}, {"member": "B as an interstitial, or on a site beside an interstitial Si atom, at charge 0", "note": "For B as an interstitial, or on a site beside an interstitial Si atom, in the perfect crystal: in r²SCAN, HSE06, DD-PBE0 and PBEsol, its lowest form has a filled level above the crystal's conduction edge, so the defect's own charge there may not be the cell's. For B as an interstitial, or on a site beside an interstitial Si atom, in the perfect crystal: in DD-PBE0, the program doubts its electronic state at its lowest form.", "r²SCAN": 2.0, "HSE06": 1.96, "DD-PBE0": 1.68, "PBEsol": 1.1}, {"member": "Al as an interstitial, or on a site beside an interstitial Si atom, at charge +1", "note": "For Al as an interstitial, or on a site beside an interstitial Si atom, in the perfect crystal: the final single point at its highest point in any direction is magnetic, which lowers it by 0.11 eV in r²SCAN, and it wasn't relaxed in that state.", "r²SCAN": -0.37, "HSE06": -0.36, "DD-PBE0": -0.48, "PBEsol": -0.71}, {"member": "Ge as an interstitial, or on a site beside an interstitial Si atom, at charge 0", "r²SCAN": 1.48, "HSE06": 1.36, "DD-PBE0": 1.27, "PBEsol": 0.99}, {"member": "As as an interstitial, or on a site beside an interstitial Si atom, at charge 0", "r²SCAN": 2.19, "HSE06": 2.19, "DD-PBE0": 1.91, "PBEsol": 1.53}], "agreement": {"margin": 0.05, "all methods": {"on_each_member's_sign": {"agree": 8, "disagree": 0}, "on_each_pair's_order": {"agree": 24, "disagree": 0, "too_close_to_tell": 4}}, "HSE06 against r²SCAN": {"on_each_member's_sign": {"agree": 8, "disagree": 0}, "on_each_pair's_order": {"agree": 26, "disagree": 0, "too_close_to_tell": 2}, "mean_difference": -0.01, "mean_absolute_difference_as_percent_of_the_mean_size": 3.1, "mean_absolute_difference_in_changes_between_members_as_percent_of_their_mean_size": 5.7}, "DD-PBE0 against r²SCAN": {"on_each_member's_sign": {"agree": 8, "disagree": 0}, "on_each_pair's_order": {"agree": 27, "disagree": 0, "too_close_to_tell": 1}, "mean_difference": -0.156, "mean_absolute_difference_as_percent_of_the_mean_size": 13.9, "mean_absolute_difference_in_changes_between_members_as_percent_of_their_mean_size": 12.4}, "PBEsol against r²SCAN": {"on_each_member's_sign": {"agree": 8, "disagree": 0}, "on_each_pair's_order": {"agree": 25, "disagree": 0, "too_close_to_tell": 3}, "mean_difference": -0.43, "mean_absolute_difference_as_percent_of_the_mean_size": 38.2, "mean_absolute_difference_in_changes_between_members_as_percent_of_their_mean_size": 35.3}}}, {"quantity": "segregation energy of the lowest state, in eV (negative where it's bound)", "methods_and_checks": ["r²SCAN forms and saddles in the DFT code, from a learned potential's search, with the other methods as single points on those structures, scaled to their own lattices. They're at 0 K, with one defect in a small periodic cell. Each migration barrier counts from the lowest state in its own cell, so a boundary that binds the mover can have a higher one than the crystal and still carry more. A migration barrier leaves out the cost of forming the defect. A charged cell has no correction for its images. DD-PBE0 is a dielectric-dependent hybrid, whose share of exact exchange, 0.085, is one over r²SCAN's electronic permittivity of the host. Too few measurements could be compared to pass or fail our migration barriers in semiconductors. The mean error of r²SCAN was 1.39 eV for 5 activation energies of guests in polycrystalline Si, two of them of one guest (51% of their size, with 4 of ours too low). A dopant's measured one includes the cost of forming the defect that carries it, which a migration barrier doesn't. Counted instead from the dopant on its site, as we did only afterwards, As's two values are 30 and 33% too low."], "members": [{"member": "H as an interstitial, at charge 0", "note": "For H as an interstitial, in the perfect crystal: in PBEsol, its lowest form has a filled level above the crystal's conduction edge, so the defect's own charge there may not be the cell's. For H as an interstitial, in the perfect crystal: in r²SCAN and PBEsol, its highest point in any direction has a filled level above the crystal's conduction edge, so the defect's own charge there may not be the cell's.", "r²SCAN": -1.01, "HSE06": -1.06, "DD-PBE0": -0.96, "PBEsol": -0.73}, {"member": "B as an interstitial, or on a site beside an interstitial Si atom, at charge 0", "note": "For B as an interstitial, or on a site beside an interstitial Si atom, in the perfect crystal: in r²SCAN, HSE06, DD-PBE0 and PBEsol, its lowest form has a filled level above the crystal's conduction edge, so the defect's own charge there may not be the cell's. For B as an interstitial, or on a site beside an interstitial Si atom, in the perfect crystal: in DD-PBE0, the program doubts its electronic state at its lowest form.", "r²SCAN": -2.77, "HSE06": -2.85, "DD-PBE0": -2.54, "PBEsol": -1.91}, {"member": "O as an interstitial, at charge 0", "r²SCAN": -1.42, "HSE06": -1.45, "DD-PBE0": -1.37, "PBEsol": -1.27}, {"member": "Ge as an interstitial, or on a site beside an interstitial Si atom, at charge 0", "r²SCAN": -2.71, "HSE06": -2.69, "DD-PBE0": -2.47, "PBEsol": -2.08}, {"member": "As as an interstitial, or on a site beside an interstitial Si atom, at charge 0", "r²SCAN": -3.52, "HSE06": -3.46, "DD-PBE0": -3.2, "PBEsol": -2.83}], "agreement": {"margin": 0.05, "all methods": {"on_each_member's_sign": {"agree": 5, "disagree": 0}, "on_each_pair's_order": {"agree": 9, "disagree": 1}}, "HSE06 against r²SCAN": {"on_each_member's_sign": {"agree": 5, "disagree": 0}, "on_each_pair's_order": {"agree": 10, "disagree": 0}, "mean_difference": -0.016, "mean_absolute_difference_as_percent_of_the_mean_size": 2.1, "mean_absolute_difference_in_changes_between_members_as_percent_of_their_mean_size": 5.5}, "DD-PBE0 against r²SCAN": {"on_each_member's_sign": {"agree": 5, "disagree": 0}, "on_each_pair's_order": {"agree": 10, "disagree": 0}, "mean_difference": 0.178, "mean_absolute_difference_as_percent_of_the_mean_size": 7.8, "mean_absolute_difference_in_changes_between_members_as_percent_of_their_mean_size": 11.5}, "PBEsol against r²SCAN": {"on_each_member's_sign": {"agree": 5, "disagree": 0}, "on_each_pair's_order": {"agree": 9, "disagree": 1}, "mean_difference": 0.522, "mean_absolute_difference_as_percent_of_the_mean_size": 22.8, "mean_absolute_difference_in_changes_between_members_as_percent_of_their_mean_size": 28.7}}}, {"quantity": "activation energy of that mover's dilute flux in the easiest direction less the perfect crystal's, in eV (with the segregation energy counted)", "methods_and_checks": ["r²SCAN forms and saddles in the DFT code, from a learned potential's search, with the other methods as single points on those structures, scaled to their own lattices. They're at 0 K, with one defect in a small periodic cell. Each migration barrier counts from the lowest state in its own cell, so a boundary that binds the mover can have a higher one than the crystal and still carry more. A migration barrier leaves out the cost of forming the defect. A charged cell has no correction for its images. DD-PBE0 is a dielectric-dependent hybrid, whose share of exact exchange, 0.085, is one over r²SCAN's electronic permittivity of the host. Too few measurements could be compared to pass or fail our migration barriers in semiconductors. The mean error of r²SCAN was 1.39 eV for 5 activation energies of guests in polycrystalline Si, two of them of one guest (51% of their size, with 4 of ours too low). A dopant's measured one includes the cost of forming the defect that carries it, which a migration barrier doesn't. Counted instead from the dopant on its site, as we did only afterwards, As's two values are 30 and 33% too low."], "members": [{"member": "H as an interstitial, at charge 0", "note": "For H as an interstitial, in the perfect crystal: in PBEsol, its lowest form has a filled level above the crystal's conduction edge, so the defect's own charge there may not be the cell's. For H as an interstitial, in the perfect crystal: in r²SCAN and PBEsol, its highest point in any direction has a filled level above the crystal's conduction edge, so the defect's own charge there may not be the cell's.", "r²SCAN": -0.4, "HSE06": -0.44, "DD-PBE0": -0.44, "PBEsol": -0.34}, {"member": "B as an interstitial, or on a site beside an interstitial Si atom, at charge 0", "note": "For B as an interstitial, or on a site beside an interstitial Si atom, in the perfect crystal: in r²SCAN, HSE06, DD-PBE0 and PBEsol, its lowest form has a filled level above the crystal's conduction edge, so the defect's own charge there may not be the cell's. For B as an interstitial, or on a site beside an interstitial Si atom, in the perfect crystal: in DD-PBE0, the program doubts its electronic state at its lowest form.", "r²SCAN": -0.77, "HSE06": -0.89, "DD-PBE0": -0.87, "PBEsol": -0.81}, {"member": "Ge as an interstitial, or on a site beside an interstitial Si atom, at charge 0", "r²SCAN": -1.24, "HSE06": -1.33, "DD-PBE0": -1.2, "PBEsol": -1.09}, {"member": "As as an interstitial, or on a site beside an interstitial Si atom, at charge 0", "r²SCAN": -1.33, "HSE06": -1.27, "DD-PBE0": -1.29, "PBEsol": -1.3}], "agreement": {"margin": 0.05, "all methods": {"on_each_member's_sign": {"agree": 4, "disagree": 0}, "on_each_pair's_order": {"agree": 5, "disagree": 1}}, "HSE06 against r²SCAN": {"on_each_member's_sign": {"agree": 4, "disagree": 0}, "on_each_pair's_order": {"agree": 5, "disagree": 1}, "mean_difference": -0.0475, "mean_absolute_difference_as_percent_of_the_mean_size": 8.3, "mean_absolute_difference_in_changes_between_members_as_percent_of_their_mean_size": 18.1}, "DD-PBE0 against r²SCAN": {"on_each_member's_sign": {"agree": 4, "disagree": 0}, "on_each_pair's_order": {"agree": 6, "disagree": 0}, "mean_difference": -0.015, "mean_absolute_difference_as_percent_of_the_mean_size": 5.9, "mean_absolute_difference_in_changes_between_members_as_percent_of_their_mean_size": 15.3}, "PBEsol against r²SCAN": {"on_each_member's_sign": {"agree": 4, "disagree": 0}, "on_each_pair's_order": {"agree": 6, "disagree": 0}, "mean_difference": 0.05, "mean_absolute_difference_as_percent_of_the_mean_size": 7.5, "mean_absolute_difference_in_changes_between_members_as_percent_of_their_mean_size": 18.4}}}]}